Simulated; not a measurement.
{"formula": "FrGdZnTe3", "space_group": "Cmcm", "property": "band gap", "method": {"name": "HSE06, without phonons or spin–orbit coupling, but for the values that name the coupling", "program": "dft", "known_error": "In our tests on 150 semiconductors to which it gave 1 to 4 eV, HSE06 missed the measured gap by 0.3 eV on average, and was up to about 1 eV too narrow in ionic ones."}, "notes": ["Whether the gap is direct is judged in the zone of the magnetic cell, which is twice as large as the crystal's primitive cell and folds its bands.", "That is with the moments along c, and is only an estimate, since a magnet's band edges may be other states in the two methods.", "The remaining notes are on the crystal's structure and ground state.", "Nearly all the compounds of Fr from which the hull is built are copies of like elements' compounds, so a missing competing phase is likelier than usual.", "r²SCAN+rVV10 can choose the wrong magnetic order, or give one to a crystal that really has none."], "caution": "The crystal's structure or ground state is in some doubt; see the notes after the results.", "structure": {"cell": {"a": 4.414, "b": 17.065, "c": 11.725}, "sites": [["Fr", "4c", 0, 0.2572, 0.25], ["Gd", "4a", 0, 0, 0], ["Zn", "4c", 0, 0.5403, 0.25], ["Te", "4c", 0, 0.944, 0.25], ["Te", "8f", 0, 0.3785, 0.5586]], "relaxed_in": "r²SCAN+rVV10", "starting_structure": "a guess, made by putting other elements into another crystal's structure, with its cell estimated from like compounds, by learned potentials and a fit to DFT's volumes"}, "values": {"band_gap_eV": 2.11, "gap_type": "direct", "least_direct_gap_eV": 2.11, "band_gap_with_spin_orbit_eV": 1.88}, "ground_state": {"method": "r²SCAN+rVV10", "program": "dft", "energy_above_hull_meV_per_atom": 0, "band_gap_eV": 1.76, "band_gap_with_spin_orbit_eV": 1.53, "magnetic_order": "antiferromagnetic"}, "notes_on_the_results": {"notes": ["The gap with spin–orbit coupling is HSE06's, less the 0.23 eV that the coupling takes from the gap in r²SCAN+rVV10 on this structure.", "The remaining notes are on the crystal's structure and ground state.", "The ground state's band edges weren't searched for again with spin–orbit coupling, so its gap with that may be too wide."]}, "run_times": {"this_property": ["HSE06 single point with band energies (24 atoms, 6 k-points, bands at 2 k-points, spin-polarised): 82 s on 32 vCPUs (Intel Xeon).", "PBEsol+U single point (24 atoms, 4 k-points, spin-polarised): 51 s on 4 vCPUs (Intel Xeon).", "HSE06 single point (24 atoms, 6 k-points, spin-polarised): 38 s on 32 vCPUs (Intel Xeon).", "Together these used 67 vCPU-minutes."]}}